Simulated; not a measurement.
{"material": "I-42d CaGeN₂(110) on Pnma BiF₃(101)", "family": "junctions of semiconductors and insulators", "design": {"substrate": "BiF3", "film": "CaGeN2", "fit": 1}, "method": "One abrupt interface between two stoichiometric slabs in vacuum, at 0 K, with the film strained to the substrate. Indices are on the axes of each space group's standard setting. Each crystal was relaxed beforehand in r²SCAN+rVV10 in VASP. The learned potential PET-MAD ranked its faces and endings, and with D3 chose the arrangement, and but for magnetic metals and some other magnets set the film's thinning and inner displacements and each slab's far face, which DFT holds as they are. r²SCAN+rVV10 in our DFT code (PAW, 480 eV, dipole correction) relaxed up to 6 Å on each side of the interface, and the same atoms of each slab alone, for up to three pairs of endings. The values are those of the pair with the highest work of separation less the cost of its two cuts, which is the potential's less what the bare slabs gain in DFT. Band edges are those of the unstrained bulk crystals in HSE06, plus any spin–orbit shift, lined up by the atoms' potentials in each slab's middle, and followed to the interface along any field there. The spin–orbit shifts of BiF₃ are HSE06's own, on that build. They're how far the whole zone's edges move, against the mean potential, when the coupling is turned on. The spin–orbit shifts of CaGeN₂ are from r²SCAN in VASP.", "check_against_measurements": {"summary": "The valence offsets were compared with published measurements on 103 pairs, whatever face was measured, and the conduction offsets on 40, many of them derived from measured gaps. They were 0.91 and 0.93 eV off (root mean square). Half of the valence offsets were within 0.38 eV, but 19 missed by over 1 eV, and the worst by 3.9 eV. Sorted afterwards, those with a face that is said to be made neutral by a partly filled plane, or with a warning of a field, did no better than predicting no change, and those with a gap of over 6 eV were about 1.2 eV off. The work and the dipole are unchecked. About a fifth of the library was added after this comparison: most of its magnets, ordered alloys and semimetals, every crystal of over 24 atoms, and those with Pr, Nd or a noble gas.", "properties": {"valence offset": {"bar": "missed, with a mean error in a change of 0.92 eV, against a bar of 0.35 and 1.76 for predicting no change", "least_change_taken_as_resolved": "0.95 eV"}, "conduction offset": {"bar": "missed, with a mean error in a change of 0.70 eV, against a bar of 0.35 and 1.42 for predicting no change", "least_change_taken_as_resolved": "0.95 eV"}}}, "warnings": ["Nothing tests how far the two crystals would react in time, or whether this interface could be grown. Other faces, endings or oxygen contents can give very different values."], "caution": "Some of these results are doubtful; see the notes after them.", "substrate": {"formula": "BiF3", "space_group": "Pnma", "lattice_lengths_A": [6.781, 7.146, 4.369], "face": "(101)", "cells_in_the_ending": 1, "outer_planes_before_relaxing": "F, F at 0.5 Å, BiF₂ at 1.2 Å, BiF₂ at 1.8 Å (the cut goes through a plane of F₂, and leaves it partly filled, with F)", "on_the_relaxed_bare_face": "each element's outermost atom lies at a depth of 0.0 Å for F and 1.3 Å for Bi", "hse06_gap_eV": 5.42, "r2scan_rvv10_gap_without_spin_orbit_coupling_eV": 5.67, "spin_orbit_coupling_included": true, "bare_ionisation_energy_eV": 9.46, "bare_electron_affinity_eV": 4.05}, "film": {"formula": "CaGeN2", "space_group": "I-42d", "lattice_lengths_A": [5.435, 5.435, 7.067], "face": "(110)", "cells_in_the_ending": 1, "outer_planes_before_relaxing": "N, CaGe at 0.3 Å, N at 0.6 Å, N at 1.9 Å", "on_the_relaxed_bare_face": "each element's outermost atom lies at a depth of 0.0 Å for N, 0.1 Å for Ca and 0.6 Å for Ge", "note": "The lattice lengths are the unstrained crystal's, and the bare levels the strained film's.", "hse06_gap_eV": 4.01, "r2scan_rvv10_gap_without_spin_orbit_coupling_eV": 3.28, "spin_orbit_coupling_included": true, "bare_ionisation_energy_eV": 5.08, "bare_electron_affinity_eV": 1.07}, "fit": "2 cells of CaGeN₂(110) on 1 of BiF₃(101), with [001] along [010], in 57.6 Å² and 160 atoms; the film is strained by +4.9% and +1.1% in the plane and −3.8% along its normal", "values": {"valence_offset_eV": 3.29, "conduction_offset_eV": 1.88, "work_of_separation_J_per_m2": 1.56, "shortest_distance_across_A": 1.95, "interface_dipole_eV": -1.1, "alignment": "staggered (type II), with the lower conduction edge in BiF₃ and the higher valence edge in CaGeN₂"}, "standard_errors": {}, "definitions": {"valence_offset_eV": "The film's valence edge less the substrate's.", "conduction_offset_eV": "The film's conduction edge less the substrate's.", "work_of_separation_J_per_m2": "The energy to part the interface into two relaxed slabs, with the film still strained.", "shortest_distance_across_A": "The shortest distance between an atom of the substrate and one of the film.", "interface_dipole_eV": "How far joining raises the film's levels against the substrate's, from where a common vacuum level puts them."}, "search": ["the learned potential PET-MAD, with D3's dispersion, relaxed 32 placings, and has a work of separation of 1.60 J/m² for this one", "BiF₃ ends, before relaxing and in one cell of its face, in F, F at 0.5 Å, BiF₂ at 1.2 Å, BiF₂ at 1.8 Å (the cut goes through a plane of F₂, and leaves it partly filled, with F)", "CaGeN₂ ends, before relaxing and in one cell of its face, in N, CaGe at 0.3 Å, N at 0.6 Å, N at 1.9 Å"], "other_endings": [], "bonding": "shortest distance across 1.95 Å (Ge–F, the film's atom first); contacts within 1.17 times their covalent radii and 0.7 Å of both atoms' shortest: Ge–F 3.5 per nm² at 1.95–1.97 Å, N–Bi 3.5 per nm² at 2.12–2.18 Å, Ca–F 8.7 per nm² at 2.30–2.45 Å", "structure": {"cell_A": [[7.146, 0.0, 0.0], [0.0, 8.066, 0.0], [0.0, 0.0, 50.4]], "symbols": "F F F F Bi F F Bi Bi F F Bi F F F F F F F F Bi F F Bi Bi F F Bi F F F F F F F F Bi F F Bi Bi F F Bi F F F F F F F F Bi F F Bi Bi F F Bi F F F F F F F F Bi F F Bi Bi F F Bi F F F F N Ca Ge N N Ca Ge N N Ca Ge N N Ca Ge N N Ca Ge N N Ca Ge N N Ca Ge N N Ca Ge N N Ca Ge N N Ca Ge N N Ca Ge N N Ca Ge N N Ca Ge N N Ca Ge N N Ca Ge N N Ca Ge N N Ca Ge N N Ca Ge N N Ca Ge N N Ca Ge N", "substrate_atoms": 80, "positions_from_the_learned_potential_A": [[1.78, 2.91, 6.66], [1.78, 6.69, 7.19], [4.01, 4.95, 7.5], [6.7, 4.94, 7.51], [1.78, 1.0, 7.96], [4.06, 0.29, 8.19], [6.66, 0.3, 8.19], [1.78, 4.73, 8.14], [5.35, 6.17, 8.75], [3.12, 2.58, 8.9], [0.46, 2.58, 8.9], [5.36, 1.86, 9.39], [3.12, 6.15, 9.63], [0.46, 6.14, 9.63], [5.36, 4.35, 10.07], [1.78, 0.53, 10.15], [5.36, 0.02, 10.62], [1.78, 4.21, 10.91], [4.08, 2.35, 11.33], [6.64, 2.35, 11.33], [1.78, 6.43, 11.53], [4.07, 5.93, 12.07], [6.64, 5.93, 12.06], [1.78, 2.16, 12.06], [5.36, 3.97, 12.53], [3.09, 0.2, 12.54], [0.49, 0.2, 12.54], [5.36, 7.68, 13.02], [3.09, 3.77, 13.26], [0.49, 3.77, 13.26], [5.36, 1.96, 13.83], [1.79, 6.16, 13.93], [5.36, 5.67, 14.33], [1.79, 1.8, 14.44], [4.06, 8.06, 15.01], [6.66, 8.06, 15.01], [1.79, 4.15, 15.24], [4.06, 3.57, 15.73], [6.66, 3.57, 15.73], [1.79, 7.86, 15.74], [5.36, 1.6, 16.2], [3.09, 5.9, 16.21], [0.49, 5.9, 16.21], [5.36, 5.32, 16.7], [3.09, 1.4, 16.93], [0.49, 1.4, 16.93], [5.36, 7.66, 17.5], [1.79, 3.79, 17.61], [5.36, 3.31, 18.01], [1.79, 7.5, 18.11], [4.06, 5.7, 18.68], [6.66, 5.7, 18.68], [1.79, 1.78, 18.92], [4.06, 1.2, 19.4], [6.66, 1.2, 19.4], [1.79, 5.5, 19.41], [5.31, 7.35, 19.84], [3.09, 3.51, 19.92], [0.45, 3.54, 19.82], [5.41, 2.96, 20.28], [3.09, 7.24, 20.7], [0.37, 7.1, 20.61], [5.13, 5.29, 21.34], [1.66, 1.37, 21.35], [5.32, 1.08, 21.52], [1.87, 5.27, 21.69], [4.22, 3.16, 23.54], [6.68, 3.39, 22.33], [1.66, 7.57, 22.46], [3.47, 0.12, 23.6], [6.05, 7.19, 23.06], [1.9, 3.86, 24.36], [5.68, 4.95, 23.48], [2.75, 1.98, 25.7], [0.64, 0.84, 24.27], [5.44, 1.08, 24.08], [3.51, 5.57, 24.36], [0.73, 5.67, 23.94], [6.8, 3.19, 24.94], [6.15, 5.92, 25.85], [0.0, 2.41, 43.74], [2.09, 3.61, 43.62], [2.59, 7.73, 43.1], [2.96, 1.46, 43.02], [4.91, 3.38, 41.81], [0.72, 1.65, 41.59], [4.06, 1.75, 41.53], [4.88, 0.07, 41.29], [3.09, 2.08, 39.98], [2.51, 7.77, 39.67], [2.3, 3.76, 39.72], [6.65, 1.41, 39.42], [4.87, 7.46, 38.16], [4.23, 1.74, 37.87], [0.51, 1.74, 37.88], [4.88, 4.09, 37.59], [6.66, 2.08, 36.31], [2.45, 3.76, 36.03], [2.3, 7.79, 36.03], [3.09, 1.41, 35.74], [4.87, 3.43, 34.47], [0.66, 1.74, 34.18], [4.08, 1.74, 34.18], [4.88, 0.06, 33.89], [3.09, 2.08, 32.62], [2.45, 7.79, 32.33], [2.3, 3.76, 32.33], [6.66, 1.41, 32.04], [4.88, 7.46, 30.78], [4.3, 1.73, 30.51], [0.49, 1.74, 30.47], [4.88, 4.1, 30.26], [6.64, 2.07, 28.9], [2.44, 3.74, 28.62], [2.25, 7.77, 28.67], [3.18, 1.3, 28.43], [4.58, 3.58, 27.3], [0.54, 1.56, 26.5], [4.19, 1.83, 27.01], [5.31, 0.63, 26.25], [3.57, 6.44, 43.74], [5.66, 7.65, 43.62], [6.16, 3.7, 43.1], [6.53, 5.5, 43.02], [1.34, 7.42, 41.81], [4.29, 5.69, 41.59], [0.49, 5.78, 41.53], [1.31, 4.1, 41.29], [6.66, 6.11, 39.98], [6.09, 3.74, 39.67], [5.87, 7.79, 39.72], [3.07, 5.44, 39.42], [1.3, 3.43, 38.16], [0.66, 5.77, 37.87], [4.08, 5.78, 37.88], [1.31, 0.06, 37.59], [3.09, 6.11, 36.31], [6.02, 7.79, 36.03], [5.87, 3.76, 36.03], [6.66, 5.44, 35.74], [1.3, 7.46, 34.47], [4.23, 5.77, 34.18], [0.51, 5.78, 34.18], [1.31, 4.09, 33.89], [6.66, 6.11, 32.62], [6.02, 3.76, 32.33], [5.87, 7.79, 32.33], [3.09, 5.44, 32.04], [1.28, 3.42, 30.79], [0.72, 5.77, 30.53], [4.09, 5.78, 30.48], [1.29, 0.06, 30.23], [3.1, 6.12, 28.92], [6.04, 7.77, 28.54], [5.82, 3.76, 28.67], [6.81, 5.31, 28.47], [1.1, 7.49, 27.23], [3.92, 5.77, 26.6], [0.58, 5.76, 26.97], [1.74, 4.49, 26.4]], "relaxed_positions_A": [[1.78, 2.91, 6.66], [1.78, 6.69, 7.19], [4.01, 4.95, 7.5], [6.7, 4.94, 7.51], [1.78, 1.0, 7.96], [4.06, 0.29, 8.19], [6.66, 0.3, 8.19], [1.78, 4.73, 8.14], [5.35, 6.17, 8.75], [3.12, 2.58, 8.9], [0.46, 2.58, 8.9], [5.36, 1.86, 9.39], [3.12, 6.15, 9.63], [0.46, 6.14, 9.63], [5.36, 4.35, 10.07], [1.78, 0.53, 10.15], [5.36, 0.02, 10.62], [1.78, 4.21, 10.91], [4.08, 2.35, 11.33], [6.64, 2.35, 11.33], [1.78, 6.43, 11.53], [4.07, 5.93, 12.07], [6.64, 5.93, 12.06], [1.78, 2.16, 12.06], [5.36, 3.97, 12.53], [3.09, 0.2, 12.54], [0.49, 0.2, 12.54], [5.36, 7.68, 13.02], [3.09, 3.77, 13.26], [0.49, 3.77, 13.26], [5.36, 1.96, 13.83], [1.79, 6.16, 13.93], [5.36, 5.67, 14.33], [1.79, 1.8, 14.44], [4.06, 8.06, 15.01], [6.66, 8.06, 15.01], [1.79, 4.15, 15.24], [4.06, 3.57, 15.73], [6.66, 3.57, 15.73], [1.79, 7.86, 15.74], [5.36, 1.6, 16.2], [3.09, 5.9, 16.21], [0.49, 5.9, 16.21], [5.36, 5.32, 16.7], [3.09, 1.4, 16.93], [0.49, 1.4, 16.93], [5.36, 7.66, 17.5], [1.79, 3.79, 17.61], [5.36, 3.31, 18.01], [1.79, 7.5, 18.11], [4.06, 5.7, 18.68], [6.66, 5.7, 18.68], [1.79, 1.78, 18.92], [4.06, 1.2, 19.4], [6.66, 1.2, 19.4], [1.79, 5.5, 19.41], [5.3, 7.34, 19.88], [3.07, 3.5, 19.9], [0.44, 3.53, 19.8], [5.42, 2.94, 20.31], [3.09, 7.23, 20.67], [0.38, 7.09, 20.6], [5.15, 5.29, 21.33], [1.66, 1.35, 21.32], [5.32, 1.04, 21.51], [1.88, 5.26, 21.64], [4.24, 3.16, 23.56], [6.67, 3.36, 22.27], [1.66, 7.57, 22.48], [3.47, 0.14, 23.54], [6.06, 7.17, 23.08], [1.95, 3.85, 24.39], [5.71, 4.93, 23.51], [2.78, 1.96, 25.66], [0.67, 0.8, 24.26], [5.46, 1.06, 24.11], [3.55, 5.58, 24.35], [0.76, 5.65, 23.92], [6.82, 3.17, 24.92], [6.19, 5.89, 25.8], [-0.0, 2.4, 43.72], [2.09, 3.61, 43.61], [2.58, 7.73, 43.09], [2.95, 1.46, 43.0], [4.9, 3.38, 41.79], [0.71, 1.65, 41.58], [4.06, 1.75, 41.52], [4.88, 0.06, 41.28], [3.08, 2.07, 39.97], [2.51, 7.77, 39.66], [2.29, 3.76, 39.71], [6.64, 1.4, 39.41], [4.87, 7.46, 38.15], [4.23, 1.74, 37.86], [0.5, 1.74, 37.86], [4.88, 4.09, 37.57], [6.66, 2.07, 36.3], [2.44, 3.75, 36.01], [2.29, 7.79, 36.01], [3.08, 1.41, 35.72], [4.87, 3.42, 34.45], [0.66, 1.74, 34.17], [4.08, 1.74, 34.17], [4.88, 0.06, 33.88], [3.09, 2.07, 32.6], [2.44, 7.79, 32.32], [2.29, 3.76, 32.32], [6.66, 1.41, 32.03], [4.88, 7.45, 30.75], [4.3, 1.72, 30.52], [0.49, 1.74, 30.46], [4.88, 4.08, 30.23], [6.65, 2.06, 28.87], [2.46, 3.73, 28.63], [2.26, 7.76, 28.66], [3.18, 1.29, 28.41], [4.6, 3.57, 27.26], [0.57, 1.55, 26.52], [4.21, 1.82, 27.01], [5.32, 0.61, 26.24], [3.57, 6.44, 43.72], [5.66, 7.64, 43.61], [6.16, 3.69, 43.09], [6.53, 5.49, 43.0], [1.33, 7.41, 41.79], [4.29, 5.68, 41.58], [0.49, 5.78, 41.52], [1.3, 4.09, 41.28], [6.65, 6.11, 39.97], [6.08, 3.74, 39.66], [5.87, 7.79, 39.71], [3.07, 5.44, 39.41], [1.3, 3.42, 38.15], [0.66, 5.77, 37.86], [4.08, 5.77, 37.86], [1.3, 0.06, 37.57], [3.09, 6.11, 36.3], [6.02, 7.79, 36.01], [5.86, 3.76, 36.01], [6.66, 5.44, 35.72], [1.3, 7.46, 34.45], [4.23, 5.77, 34.17], [0.5, 5.77, 34.17], [1.3, 4.09, 33.88], [6.66, 6.11, 32.6], [6.02, 3.75, 32.32], [5.86, 7.79, 32.32], [3.08, 5.44, 32.03], [1.29, 3.42, 30.77], [0.72, 5.75, 30.54], [4.09, 5.77, 30.47], [1.28, 0.05, 30.21], [3.11, 6.11, 28.9], [6.07, 7.76, 28.57], [5.83, 3.76, 28.66], [6.8, 5.32, 28.45], [1.12, 7.48, 27.2], [3.94, 5.76, 26.62], [0.59, 5.75, 26.97], [1.75, 4.47, 26.4]], "largest_force_eV_per_A": 0.128}, "notes_on_the_results": {"warnings": ["BiF₃'s bare levels, and so the dipole, are those of its partly filled plane, and may be far from a real surface's. So may the line-up, where the crystals hardly bond.", "The joined cell has rearranged, moving an atom of F in BiF₃ by 2.3 Å, and another search could end elsewhere.", "The crystals have begun to react or mix, and the values include that. These atoms have lost at least half of their shortest bonds to their own crystal, and are bonded to the other: 2 F of BiF₃ (from Bi to Ge).", "The comparison with measurements had no search of the whole zone, and took every spin–orbit shift from r²SCAN, so it doesn't test how the edges of BiF₃ are found here."]}, "run_times": ["structure search with the learned potential PET-MAD and D3 (160 atoms): 477 s on 16 vCPUs (Intel Xeon).", "r²SCAN+rVV10 potentials and edges of a bulk crystal in our DFT code, 2 runs (8 to 16 atoms): 5 to 6 s each on 16 vCPUs (AMD EPYC).", "HSE06 band edges of a bulk crystal in our DFT code, 2 runs (8 to 16 atoms): 9 to 12 s each on 16 vCPUs (Intel Xeon).", "r²SCAN+rVV10 relaxation of a slab in our DFT code, 3 runs (80 to 160 atoms): 35 to 360 s each on 16 vCPUs (AMD EPYC, Intel Xeon).", "r²SCAN+rVV10 single point of a slab in our DFT code, 3 runs (80 to 160 atoms): 53 to 578 s each on 16 vCPUs (AMD EPYC, Intel Xeon).", "HSE06 band edges of BiF₃, at listed points and over the zone, in our DFT code (16 atoms): 13 s on 16 vCPUs (AMD EPYC).", "HSE06 band edges of BiF₃ over the zone, without and with spin–orbit coupling, each started from r²SCAN, in our DFT code (16 atoms): 72 s on 16 vCPUs (Intel Xeon).", "HSE06 band edges of CaGeN₂, at listed points and over the zone, in our DFT code (8 atoms): 17 s on 16 vCPUs (AMD EPYC)."]}